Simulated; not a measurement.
{"material": "P-62m TaN(10-10) on I4₁/a BaAu₂O₄(110)", "family": "metals on semiconductors and insulators", "design": {"substrate": "BaAu2O4", "film": "TaN", "fit": 1}, "method": "One abrupt interface between two stoichiometric slabs in vacuum, at 0 K, with the film strained to the substrate. Indices are on the axes of each space group's standard setting. Each crystal was relaxed beforehand in r²SCAN+rVV10 in VASP. The learned potential PET-MAD ranked its faces and endings, and with D3 chose the arrangement, and but for magnetic metals and some other magnets set the film's thinning and inner displacements and each slab's far face, which DFT holds as they are. r²SCAN+rVV10 in our DFT code (PAW, 480 eV, dipole correction) relaxed up to 6 Å on each side of the interface, and the same atoms of each slab alone, for up to three pairs of endings. The values are those of the pair with the highest work of separation less the cost of its two cuts, which is the potential's less what the bare slabs gain in DFT. Band edges are those of the unstrained bulk crystals in HSE06, plus any spin–orbit shift from r²SCAN in VASP, lined up by the atoms' potentials in each slab's middle, and followed to the interface along any field there.", "check_against_measurements": {"summary": "The barriers were compared with published measurements on 249 pairs, whatever face was measured and with a pair's two barriers related by its measured gap, and were 0.45 eV off for electrons and 0.53 for holes (root mean square), with the largest misses on wide gaps. Their differences between two substrates under one metal beat predicting none, though for electrons only narrowly without the gaps of over 5 eV, but those between two metals on one substrate didn't: they were 0.44 eV off against 0.38, though 70% of those measured at 0.2 eV or more had the right sign. The works were compared with those of 62 pairs, mostly from liquid drops on ceramics or glass and then raised by 28% (the median by which the solid metals' calculated surface energies exceed their liquids' measured surface tensions), and were 0.76 J/m² too high on average, most of all on nitrides, SiC and diamond, and their differences were worse than predicting none (1.04 against 0.54 J/m²). The dipole is unchecked. Where two metals' barriers were calculated to differ by 0.65 eV or more, the measured difference was typically a third of that, so a ranking of metals is the calculation's, and may not hold in real contacts. The 25 electron barriers that were calculated at 0.6 eV or less, with 1.5 eV or more for holes, were 0.5 eV too low on average. About a fifth of the library was added after this comparison: most of its magnets, ordered alloys and semimetals, every crystal of over 24 atoms, and those with Pr, Nd or a noble gas. Eleven electron barriers with those metals, seven of them Cr's, were then 0.77 eV off, or 0.43 without Cr on BN, which was 2.2 eV too low. Three more were stopped unfinished.", "properties": {"electron barrier": {"bar": "missed, with an error in a change of substrate of 0.63 eV, against a bar of 0.40 and 1.31 for predicting no change", "least_change_taken_as_resolved": "0.65 eV"}, "hole barrier": {"bar": "missed, with an error in a change of substrate of 0.80 eV, against a bar of 0.40 and 1.71 for predicting no change", "least_change_taken_as_resolved": "0.8 eV"}}, "failed": {"a barrier's change between two metals on one substrate": "an error of 0.44 eV, against a bar of 0.40 and 0.38 for predicting no change", "work of separation": "an error in a change of 1.04 J/m², against a bar of 0.45 and 0.54 for predicting no change"}}, "known_limit": "Against measurements of liquid metals on crystals with a gap, this method's works of separation did worse than predicting no change. They are those of ideal, clean faces, and can be many times the measured ones, above all on diamond, SiC and nitrides. Our DFT code often warns that a k-mesh, which is shifted off Γ, lacks the crystal's symmetry. For 107 bulk crystals with that warning, the HSE06 gaps were within 0.1 eV of VASP's. Its effect on the slabs is untested.", "warnings": ["Nothing tests how far the two crystals would react in time, or whether this interface could be grown. Other faces, endings or oxygen contents can give very different values."], "caution": "Some of these results are doubtful; see the notes after them.", "substrate": {"formula": "BaAu2O4", "space_group": "I4_1/a", "lattice_lengths_A": [6.426, 6.426, 10.284], "face": "(110)", "cells_in_the_ending": 1, "outer_planes_before_relaxing": "Au, O₂ at 0.7 Å, Ba at 1.1 Å, O₂ at 1.6 Å (the cut goes through a plane of Au₂, and leaves it partly filled, with Au)", "on_the_relaxed_bare_face": "each element's outermost atom lies at a depth of 0.0 Å for O, 0.5 Å for Au and 1.4 Å for Ba", "hse06_gap_eV": 3.01, "r2scan_rvv10_gap_without_spin_orbit_coupling_eV": 1.83, "spin_orbit_coupling_included": true, "bare_ionisation_energy_eV": 6.92, "bare_electron_affinity_eV": 3.92}, "film": {"formula": "TaN", "space_group": "P-62m", "lattice_lengths_A": [5.193, 5.193, 2.905], "face": "(10-10)", "cells_in_the_ending": 1, "outer_planes_before_relaxing": "TaN, TaN at 1.4 Å, TaN at 3.0 Å", "on_the_relaxed_bare_face": "each element's outermost atom lies at a depth of 0.0 Å for Ta and 0.1 Å for N", "note": "The lattice lengths are the unstrained crystal's, and the bare levels the strained film's.", "bare_work_function_eV": 4.37}, "fit": "6 cells of TaN(10-10) on 2 of BaAu₂O₄(110), with [0001] along [1-10], in 93.5 Å² and 220 atoms; the film is strained by +4.3% and −1.0% in the plane and −0.7% along its normal", "values": {"electron_barrier_eV": 1.17, "hole_barrier_eV": 1.83, "work_of_separation_J_per_m2": 5.02, "shortest_distance_across_A": 1.81, "interface_dipole_eV": -0.72}, "standard_errors": {}, "definitions": {"electron_barrier_eV": "The substrate's conduction edge less the Fermi level.", "hole_barrier_eV": "The Fermi level less the substrate's valence edge.", "work_of_separation_J_per_m2": "The energy to part the interface into two relaxed slabs, with the film still strained.", "shortest_distance_across_A": "The shortest distance between an atom of the substrate and one of the film.", "interface_dipole_eV": "How far joining raises the film's levels against the substrate's, from where a common vacuum level puts them."}, "search": ["the learned potential PET-MAD, with D3's dispersion, relaxed 64 placings of 3 pairs of endings, and has a work of separation of 4.76 J/m² for this one", "BaAu₂O₄ ends, before relaxing and in one cell of its face, in Au, O₂ at 0.7 Å, Ba at 1.1 Å, O₂ at 1.6 Å (the cut goes through a plane of Au₂, and leaves it partly filled, with Au)", "TaN ends, before relaxing and in one cell of its face, in TaN, TaN at 1.4 Å, TaN at 3.0 Å"], "other_endings": ["in the same DFT with TaN ending in TaN, TaN at 1.6 Å, TaN at 2.9 Å, which ranks 0.31 J/m² behind: electron barrier 1.22 eV, hole barrier 1.79 eV, dipole −1.45 eV and work of separation 4.78 J/m², with a bare work function of 3.69 eV for TaN and Ta–O nearest across (its joined cell's furthest atom, of O, moved 3.28 Å; less sure, for a field in a slab, states deep in a bare slab's gap, a rearranged joined cell, a rearranged bare slab and the start of a reaction or of mixing)", "in the same DFT with TaN ending in TaN, TaN at 1.8 Å, which ranks 1.28 J/m² behind: electron barrier 0.66 eV, hole barrier 2.35 eV, dipole −0.11 eV and work of separation 3.66 J/m², with a bare work function of 4.46 eV for TaN and Ta–O nearest across (its joined cell's furthest atom, of Au, moved 2.45 Å; less sure, for a field in a slab, states deep in a bare slab's gap, a rearranged joined cell, a rearranged bare slab and the start of a reaction or of mixing)"], "bonding": "shortest distance across 1.81 Å (Ta–O, the film's atom first); contacts within 1.17 times their covalent radii and 0.7 Å of both atoms' shortest: Ta–O 13.9 per nm² at 1.81–2.15 Å, Ta–Au 2.1 per nm² at 2.68–2.92 Å, N–Ba 1.1 per nm² at 3.15 Å", "structure": {"cell_A": [[6.017, 6.81, 0.0], [-7.706, 6.81, 0.0], [0.0, 0.0, 44.8]], "symbols": "Au O O Ba O O Au Au O O Ba O O Au Au O O Ba O O Au Au O O Ba O O Au Au O O Ba O O Au Au O O Ba O O Au Au O O Ba O O Au Au O O Ba O O Au Au O O Ba O O Au Au O O Ba O O Au Au O O Ba O O Au Au O O Ba O O Au Au O O Ba O O Au Au O O Ba O O Au Au O O Ba O O Au Au O O Ba O O Au Ta N Ta N N Ta Ta N Ta N N Ta Ta N Ta N N Ta Ta N Ta N N Ta Ta N Ta N N Ta Ta N Ta N N Ta Ta N Ta N N Ta Ta N Ta N N Ta Ta N Ta N N Ta Ta N Ta N N Ta Ta N Ta N N Ta Ta N Ta N N Ta Ta N Ta N N Ta Ta N Ta N N Ta Ta N Ta N N Ta Ta N Ta N N Ta Ta N Ta N N Ta Ta N Ta N N Ta", "substrate_atoms": 112, "positions_from_the_learned_potential_A": [[3.12, 5.54, 6.9], [-2.94, 7.42, 7.0], [-4.04, 10.48, 7.13], [-0.75, 3.21, 7.53], [-1.76, 12.73, 8.18], [1.51, 4.97, 8.01], [-2.56, 6.79, 8.91], [-6.05, 6.71, 8.76], [0.83, 1.65, 9.31], [-4.34, 7.51, 9.53], [2.93, 3.36, 9.78], [-1.98, 10.11, 10.25], [4.4, 5.72, 10.62], [-0.22, 1.68, 11.03], [-0.64, 5.07, 11.07], [1.19, 4.46, 11.61], [-6.99, 6.88, 11.8], [-4.28, 6.81, 12.18], [-4.7, 9.49, 12.56], [-2.16, 8.48, 12.72], [1.29, 3.4, 13.31], [-2.98, 10.21, 13.31], [3.9, 5.14, 13.9], [-0.42, 4.13, 14.06], [0.0, 0.0, 14.45], [1.86, 6.72, 14.83], [1.4, 2.31, 14.99], [2.8, 5.11, 15.58], [-4.49, 8.51, 15.58], [-2.67, 7.91, 16.17], [-3.98, 10.31, 16.33], [-0.42, 3.4, 16.72], [-1.69, 12.89, 17.1], [1.7, 5.08, 17.27], [-2.56, 6.81, 17.85], [-5.99, 6.81, 17.85], [0.89, 1.73, 18.44], [-4.27, 7.54, 18.61], [-4.73, 10.17, 18.94], [-1.99, 10.07, 19.52], [4.45, 5.59, 19.47], [-0.27, 1.59, 20.06], [-0.67, 5.0, 20.06], [1.04, 4.24, 20.85], [-6.82, 6.89, 20.64], [-4.13, 6.91, 21.23], [-5.61, 9.11, 22.64], [-2.1, 8.48, 21.91], [0.49, 3.54, 22.64], [-2.64, 10.23, 22.8], [4.45, 5.21, 23.73], [-1.23, 4.6, 22.69], [-7.31, 7.03, 23.12], [1.7, 5.53, 24.51], [-0.01, 3.22, 24.61], [-4.63, 9.17, 24.55], [-3.74, 5.54, 6.9], [3.92, 7.42, 7.0], [-3.2, 3.67, 7.13], [-1.59, 10.02, 7.53], [-0.91, 5.92, 8.18], [-5.35, 4.97, 8.01], [4.3, 6.79, 8.91], [0.81, 6.71, 8.76], [-0.01, 8.46, 9.31], [2.52, 7.51, 9.53], [2.08, 10.17, 9.78], [-1.13, 3.3, 10.25], [-2.46, 5.72, 10.62], [-1.07, 8.49, 11.03], [-1.48, 11.88, 11.07], [0.35, 11.27, 11.61], [-0.13, 6.88, 11.8], [2.59, 6.81, 12.18], [2.16, 9.49, 12.56], [-1.31, 1.67, 12.72], [0.45, 10.21, 13.31], [-2.14, 3.4, 13.31], [-2.96, 5.14, 13.9], [-1.26, 10.94, 14.06], [-0.84, 6.81, 14.45], [-5.0, 6.72, 14.83], [0.56, 9.12, 14.99], [-4.06, 5.11, 15.58], [2.38, 8.51, 15.58], [4.2, 7.91, 16.17], [-3.13, 3.5, 16.33], [-1.27, 10.21, 16.72], [-0.85, 6.08, 17.1], [-5.16, 5.08, 17.27], [4.3, 6.81, 17.85], [0.87, 6.81, 17.85], [0.04, 8.54, 18.44], [2.59, 7.54, 18.61], [2.1, 10.21, 18.99], [-1.28, 3.21, 19.39], [-2.47, 5.7, 19.52], [-1.02, 8.47, 20.17], [-1.45, 11.87, 20.22], [0.36, 11.5, 21.12], [-0.1, 6.8, 20.83], [2.61, 6.65, 21.11], [1.62, 9.14, 21.65], [-1.39, 1.24, 21.65], [0.44, 10.31, 22.77], [-2.78, 3.5, 22.17], [-3.69, 6.63, 24.42], [-0.09, 11.48, 24.42], [-0.64, 6.85, 23.42], [-6.2, 6.94, 25.42], [0.25, 9.07, 24.34], [3.36, 8.41, 24.08], [-1.6, 8.74, 37.9], [-0.2, 7.49, 37.73], [-2.57, 11.61, 36.4], [-2.34, 9.38, 36.18], [-0.43, 7.7, 35.1], [-0.6, 9.87, 34.88], [-3.54, 10.44, 33.37], [-2.03, 9.11, 33.4], [-0.62, 9.89, 31.9], [-0.45, 7.71, 31.63], [-2.34, 9.4, 30.59], [1.29, 8.18, 30.42], [-1.67, 8.84, 28.74], [-0.17, 7.5, 28.99], [-2.68, 11.71, 27.49], [-2.47, 9.66, 26.95], [-0.78, 7.86, 26.4], [-0.52, 9.96, 25.92], [2.25, 5.33, 37.9], [-4.05, 10.9, 37.73], [1.28, 8.21, 36.4], [1.52, 5.97, 36.18], [3.42, 4.29, 35.1], [3.25, 6.47, 34.88], [0.32, 7.04, 33.37], [1.82, 5.71, 33.4], [3.23, 6.48, 31.9], [3.4, 4.3, 31.63], [1.5, 5.98, 30.59], [-2.56, 11.59, 30.4], [2.16, 5.39, 28.75], [-4.03, 10.82, 28.97], [1.22, 8.24, 27.47], [1.18, 6.15, 27.11], [3.17, 4.57, 26.51], [3.52, 5.95, 25.1], [0.41, 11.01, 37.9], [1.81, 9.76, 37.73], [-6.59, 7.07, 36.4], [-0.33, 11.65, 36.18], [1.58, 9.97, 35.1], [-4.61, 5.33, 34.88], [-1.53, 12.71, 33.37], [-0.03, 11.38, 33.4], [-4.63, 5.35, 31.9], [1.55, 9.98, 31.63], [-0.35, 11.66, 30.59], [-2.71, 3.64, 30.43], [0.3, 11.05, 28.74], [1.8, 9.71, 29.01], [-6.71, 7.14, 27.38], [-0.63, 11.8, 27.06], [1.37, 10.35, 26.51], [-4.8, 5.64, 25.68], [4.26, 7.6, 37.9], [-2.05, 13.17, 37.73], [-2.73, 3.67, 36.4], [3.52, 8.24, 36.18], [5.43, 6.56, 35.1], [-0.76, 1.93, 34.88], [2.32, 9.31, 33.37], [3.83, 7.98, 33.4], [-0.78, 1.94, 31.9], [5.41, 6.57, 31.63], [3.5, 8.26, 30.6], [-6.57, 7.04, 30.42], [4.16, 7.67, 28.77], [-2.0, 13.16, 28.96], [-2.89, 3.83, 27.52], [3.28, 8.57, 27.15], [5.04, 6.76, 26.4], [-0.96, 2.05, 26.09], [-3.6, 6.47, 37.9], [-2.2, 5.22, 37.73], [-4.58, 9.34, 36.4], [-4.34, 7.11, 36.18], [-2.44, 5.43, 35.1], [-2.61, 7.6, 34.88], [-5.54, 8.17, 33.37], [-4.04, 6.84, 33.4], [-2.63, 7.62, 31.9], [-2.46, 5.44, 31.63], [-4.36, 7.12, 30.63], [-0.7, 5.91, 30.43], [-3.65, 6.55, 28.81], [-2.17, 5.2, 29.04], [-4.68, 9.43, 27.41], [-4.57, 7.28, 27.15], [-2.73, 5.67, 26.54], [-2.84, 7.73, 26.07], [0.25, 3.06, 37.9], [-6.06, 8.63, 37.73], [-0.73, 5.94, 36.4], [-0.49, 3.7, 36.18], [1.42, 2.02, 35.1], [1.24, 4.2, 34.88], [-1.69, 4.77, 33.37], [-0.19, 3.44, 33.4], [1.23, 4.21, 31.9], [1.4, 2.03, 31.63], [-0.51, 3.72, 30.62], [-4.55, 9.31, 30.43], [0.2, 3.09, 28.76], [-6.0, 8.55, 29.01], [-0.86, 6.04, 27.53], [-0.78, 3.96, 27.08], [1.03, 2.32, 26.74], [1.11, 4.28, 26.0]], "relaxed_positions_A": [[3.12, 5.54, 6.9], [-2.94, 7.42, 7.0], [-4.04, 10.48, 7.13], [-0.75, 3.21, 7.53], [-1.76, 12.73, 8.18], [1.51, 4.97, 8.01], [-2.56, 6.79, 8.91], [-6.05, 6.71, 8.76], [0.83, 1.65, 9.31], [-4.34, 7.51, 9.53], [2.93, 3.36, 9.78], [-1.98, 10.11, 10.25], [4.4, 5.72, 10.62], [-0.22, 1.68, 11.03], [-0.64, 5.07, 11.07], [1.19, 4.46, 11.61], [-6.99, 6.88, 11.8], [-4.28, 6.81, 12.18], [-4.7, 9.49, 12.56], [-2.16, 8.48, 12.72], [1.29, 3.4, 13.31], [-2.98, 10.21, 13.31], [3.9, 5.14, 13.9], [-0.42, 4.13, 14.06], [0.0, 0.0, 14.45], [1.86, 6.72, 14.83], [1.4, 2.31, 14.99], [2.8, 5.11, 15.58], [-4.49, 8.51, 15.58], [-2.67, 7.91, 16.17], [-3.98, 10.31, 16.33], [-0.42, 3.4, 16.72], [-1.69, 12.89, 17.1], [1.7, 5.08, 17.27], [-2.56, 6.81, 17.85], [-5.99, 6.81, 17.85], [0.89, 1.73, 18.44], [-4.27, 7.54, 18.61], [-4.77, 10.17, 19.0], [-2.06, 10.07, 19.35], [4.4, 5.63, 19.48], [-0.25, 1.6, 20.1], [-0.7, 5.03, 20.12], [0.95, 4.32, 21.02], [-6.88, 6.83, 20.71], [-4.17, 6.77, 21.28], [-5.9, 9.16, 22.78], [-2.26, 8.5, 21.73], [0.23, 3.64, 22.77], [-2.86, 10.25, 22.55], [4.23, 5.14, 23.6], [-1.42, 4.85, 22.78], [-7.44, 7.06, 23.23], [1.52, 5.36, 24.66], [-0.3, 3.13, 24.74], [-4.92, 9.08, 24.65], [-3.74, 5.54, 6.9], [3.92, 7.42, 7.0], [-3.2, 3.67, 7.13], [-1.59, 10.02, 7.53], [-0.91, 5.92, 8.18], [-5.35, 4.97, 8.01], [4.3, 6.79, 8.91], [0.81, 6.71, 8.76], [-0.01, 8.46, 9.31], [2.52, 7.51, 9.53], [2.08, 10.17, 9.78], [-1.13, 3.3, 10.25], [-2.46, 5.72, 10.62], [-1.07, 8.49, 11.03], [-1.48, 11.88, 11.07], [0.35, 11.27, 11.61], [-0.13, 6.88, 11.8], [2.59, 6.81, 12.18], [2.16, 9.49, 12.56], [-1.31, 1.67, 12.72], [0.45, 10.21, 13.31], [-2.14, 3.4, 13.31], [-2.96, 5.14, 13.9], [-1.26, 10.94, 14.06], [-0.84, 6.81, 14.45], [-5.0, 6.72, 14.83], [0.56, 9.12, 14.99], [-4.06, 5.11, 15.58], [2.38, 8.51, 15.58], [4.2, 7.91, 16.17], [-3.13, 3.5, 16.33], [-1.27, 10.21, 16.72], [-0.85, 6.08, 17.1], [-5.16, 5.08, 17.27], [4.3, 6.81, 17.85], [0.87, 6.81, 17.85], [0.04, 8.54, 18.44], [2.59, 7.54, 18.61], [2.15, 10.19, 18.99], [-1.23, 3.23, 19.43], [-2.48, 5.68, 19.5], [-1.1, 8.49, 20.08], [-1.48, 11.85, 20.06], [0.33, 11.24, 20.66], [-0.12, 6.87, 20.77], [2.63, 6.67, 21.16], [1.73, 8.75, 22.71], [-1.41, 1.37, 21.66], [0.11, 10.98, 22.63], [-2.94, 3.55, 22.67], [-3.88, 6.56, 24.6], [-0.06, 10.88, 24.66], [-0.43, 7.21, 23.33], [-6.3, 6.49, 25.57], [-2.04, 8.86, 24.76], [3.08, 8.18, 24.25], [-1.85, 8.6, 38.05], [-0.45, 7.36, 37.87], [-2.83, 11.48, 36.55], [-2.59, 9.24, 36.33], [-0.68, 7.56, 35.25], [-0.86, 9.74, 35.02], [-3.79, 10.31, 33.52], [-2.29, 8.98, 33.55], [-0.87, 9.75, 32.04], [-0.71, 7.57, 31.77], [-2.63, 9.28, 30.81], [1.05, 8.04, 30.57], [-1.89, 8.64, 29.03], [-0.37, 7.3, 29.11], [-2.89, 11.52, 27.6], [-2.66, 9.36, 27.29], [-0.72, 7.61, 26.44], [-0.82, 9.71, 26.1], [2.0, 5.2, 38.05], [-4.31, 10.76, 37.87], [1.03, 8.07, 36.55], [1.26, 5.84, 36.33], [3.17, 4.16, 35.25], [3.0, 6.33, 35.02], [0.06, 6.9, 33.52], [1.57, 5.57, 33.55], [2.98, 6.35, 32.04], [3.15, 4.17, 31.77], [1.23, 5.86, 30.8], [-2.8, 11.45, 30.56], [1.92, 5.22, 28.98], [-4.25, 10.69, 29.1], [1.07, 8.03, 27.58], [1.03, 5.87, 27.27], [3.08, 4.29, 26.53], [3.39, 5.72, 25.1], [0.15, 10.87, 38.05], [1.55, 9.63, 37.87], [-6.84, 6.94, 36.55], [-0.58, 11.51, 36.33], [1.32, 9.83, 35.25], [-4.87, 5.2, 35.02], [-1.78, 12.58, 33.52], [-0.28, 11.25, 33.55], [-4.89, 5.21, 32.04], [1.3, 9.84, 31.77], [-0.62, 11.55, 30.8], [-2.95, 3.5, 30.57], [0.08, 10.88, 29.01], [1.61, 9.55, 29.13], [-6.83, 6.89, 27.44], [-0.75, 11.49, 27.26], [1.27, 9.89, 26.48], [-4.85, 5.25, 25.93], [4.01, 7.47, 38.05], [-2.3, 13.03, 37.87], [-2.99, 3.53, 36.55], [3.27, 8.11, 36.33], [5.17, 6.43, 35.25], [-1.02, 1.79, 35.02], [2.07, 9.17, 33.52], [3.57, 7.84, 33.55], [-1.03, 1.81, 32.04], [5.15, 6.44, 31.77], [3.24, 8.14, 30.81], [-6.81, 6.91, 30.54], [3.97, 7.52, 29.01], [-2.22, 12.97, 29.07], [-3.06, 3.61, 27.64], [3.19, 8.34, 27.33], [4.94, 6.49, 26.42], [-1.13, 1.76, 26.19], [-3.86, 6.33, 38.05], [-2.46, 5.09, 37.87], [-4.83, 9.21, 36.55], [-4.59, 6.97, 36.33], [-2.69, 5.29, 35.25], [-2.86, 7.47, 35.02], [-5.8, 8.04, 33.52], [-4.29, 6.71, 33.55], [-2.88, 7.48, 32.04], [-2.71, 5.3, 31.77], [-4.64, 7.01, 30.82], [-0.95, 5.77, 30.57], [-3.91, 6.39, 29.03], [-2.4, 5.04, 29.13], [-4.84, 9.21, 27.57], [-4.63, 7.09, 27.29], [-2.77, 5.37, 26.47], [-2.91, 7.51, 26.04], [-0.01, 2.93, 38.05], [-6.31, 8.49, 37.87], [-0.98, 5.8, 36.55], [-0.74, 3.57, 36.33], [1.16, 1.89, 35.25], [0.99, 4.06, 35.02], [-1.94, 4.63, 33.52], [-0.44, 3.3, 33.55], [0.97, 4.08, 32.04], [1.14, 1.9, 31.77], [-0.76, 3.59, 30.79], [-4.8, 9.17, 30.57], [-0.04, 2.93, 28.97], [-6.21, 8.4, 29.12], [-1.05, 5.84, 27.63], [-0.9, 3.7, 27.26], [0.95, 2.02, 26.66], [0.96, 4.04, 26.08]], "largest_force_eV_per_A": 0.068}, "notes_on_the_results": {"warnings": ["The slab of BaAu₂O₄ carries a field, by which its levels are put 0.28 eV lower at the interface than in its middle. The values are less sure for that.", "Alone, the slab of BaAu₂O₄ has states deep in its gap, as a face that isn't fully reconstructed does. Its bare levels, the dipole and the work may therefore be far from a real surface's, and so may the line-up where the crystals hardly bond.", "The joined cell has rearranged, moving an atom of O in BaAu₂O₄ by 2.7 Å and an atom of Ta in TaN by 1.2 Å, and another search could end elsewhere.", "The crystals have begun to react or mix, and the values include that. These atoms have lost at least half of their shortest bonds to their own crystal, and are bonded to the other: 6 O of BaAu₂O₄ (from Au to Ta), 2 Au of BaAu₂O₄ (from O to Ta) and 1 Ta of TaN (from N to O).", "Alone, the slab of BaAu₂O₄ has rearranged, moving an atom of O by 2.3 Å. Its bare levels are that slab's, and the work is measured against it."]}, "run_times": ["structure search with the learned potential PET-MAD and D3 (220 atoms): 1,138 s on 16 vCPUs (AMD EPYC).", "r²SCAN+rVV10 potentials and edges of a bulk crystal in our DFT code (14 atoms): 7 s on 16 vCPUs (AMD EPYC).", "HSE06 band edges of a bulk crystal in our DFT code (14 atoms): 18 s on 16 vCPUs (Intel Xeon).", "r²SCAN+rVV10 relaxation of a slab in our DFT code, 8 runs (108 to 220 atoms): 135 to 2,808 s each on 16 vCPUs (AMD EPYC, Intel Xeon).", "r²SCAN+rVV10 single point of a slab in our DFT code, 3 runs (220 atoms): 285 to 332 s each on 60 vCPUs (AMD EPYC, Intel Xeon).", "r²SCAN+rVV10 single point of a slab in our DFT code, 4 runs (108 to 112 atoms): 113 to 242 s each on 16 vCPUs (AMD EPYC, Intel Xeon)."]}